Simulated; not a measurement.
{"formula": "Y5Al2Ge", "space_group": "I4/mcm", "property": "magnetic ground state among collinear orders", "method": {"name": "r²SCAN", "program": "dft", "known_error": "On metals with no moment on V to Ni or in an f shell in our tests, it told rightly whether a magnet has a net moment or is an antiferromagnet in 4 of 7, gave moments to 7 of 18 that have no magnetic order, and made weak magnets' moments several times too large. Its competing phases and elements may have used any of our builds. Put on one zero, their energies agreed within 0.13 meV per atom in nine of ten, but about one magnetic run in fifty ended in another state."}, "notes": ["The moments are spins alone, and a site's is that within a sphere whose radius is about 0.4 of its atom's shortest bond.", "A label such as Y1 counts that element's sites, in the structure's order.", "The polarisation is averaged over about 0.1 eV."], "caution": "Some of these results are doubtful; see the notes after them.", "structure": {"cell": {"a": 7.855, "c": 13.543}, "sites": [["Y", "4c", 0, 0, 0], ["Y", "16l", 0.1678, 0.6678, 0.1494], ["Al", "8h", 0.3773, 0.8773, 0], ["Ge", "4a", 0, 0, 0.25]], "relaxed_in": "r²SCAN", "starting_structure": "a guess, made by putting other elements into a known structure and scaling its cell"}, "values": {"magnetic_order": "ferromagnetic", "kind_of_order_is_decided_in_this_method": false, "net_moment_μB_per_formula_unit": 0.52, "magnetisation_T": 0.029, "site_moments_μB": {"Y1": 0.07, "Y2": 0.03}, "spin_polarisation_at_fermi_level_percent": 3, "list_of_orders": [{"order": "parallel spins", "energy_meV_per_magnetic_atom": 0}, {"order": "no moments", "energy_meV_per_magnetic_atom": 8.9}]}, "ground_state": {"method": "r²SCAN", "program": "dft", "energy_above_hull_meV_per_atom": 48}, "notes_on_the_results": {"notes": ["By their coarse meshes of k-points, the list's energies can be several meV off.", "The magnetic order is undecided, since a rougher run with opposed spins, which are slight within the atomic spheres, ended near or below parallel spins and wasn't followed up. The values are for the lowest of the other states. DFT often gives a metal weak moments that the real one lacks, so this one's may not be real.", "No state is clearly lower than this one, of those found from seven collinear starts. The list's distances and energies, per magnetic atom, are from rougher runs with fewer k-points, on the structure relaxed from parallel spins. With the full k-points, and relaxed only where that promised a gain, the best other state lies 4.4 meV per magnetic atom higher. Most of the moment lies outside the spheres of the atoms that count as magnetic, so these energies aren't couplings between those atoms' spins. One rougher run, whose opposed spins are slight within the atomic spheres, ended 1.8 meV per magnetic atom above parallel spins, and isn't counted among the other states. So parallel spins may lead by less or not at all. The atoms that count as magnetic here are 1/5 of the Y."]}}